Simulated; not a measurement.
{"material": "Pnma SnSe(100) on Pnma ThSe₂(101)", "family": "junctions of semiconductors and insulators", "design": {"substrate": "ThSe2", "film": "SnSe", "fit": 1}, "method": "One abrupt interface between two stoichiometric slabs in vacuum, at 0 K, with the film strained to the substrate. Indices are on the axes of each space group's standard setting. Each crystal was relaxed beforehand in r²SCAN+rVV10 in VASP. The learned potential PET-MAD ranked its faces and endings, and with D3 chose the arrangement, and but for magnetic metals and some other magnets set the film's thinning and inner displacements and each slab's far face, which DFT holds as they are. r²SCAN+rVV10 in our DFT code (PAW, 480 eV, dipole correction) relaxed up to 6 Å on each side of the interface, and the same atoms of each slab alone, for up to three pairs of endings. The values are those of the pair with the highest work of separation less the cost of its two cuts, which is the potential's less what the bare slabs gain in DFT. Band edges are those of the unstrained bulk crystals in HSE06, plus any spin–orbit shift from r²SCAN in VASP, lined up by the atoms' potentials in each slab's middle, and followed to the interface along any field there.", "check_against_measurements": {"summary": "The valence offsets were compared with published measurements on 103 pairs, whatever face was measured, and the conduction offsets on 40, many of them derived from measured gaps. They were 0.91 and 0.93 eV off (root mean square). Half of the valence offsets were within 0.38 eV, but 19 missed by over 1 eV, and the worst by 3.9 eV. Sorted afterwards, those with a face that is said to be made neutral by a partly filled plane, or with a warning of a field, did no better than predicting no change, and those with a gap of over 6 eV were about 1.2 eV off. The work and the dipole are unchecked. About a fifth of the library was added after this comparison: most of its magnets, ordered alloys and semimetals, every crystal of over 24 atoms, and those with Pr, Nd or a noble gas.", "properties": {"valence offset": {"bar": "missed, with a mean error in a change of 0.92 eV, against a bar of 0.35 and 1.76 for predicting no change", "least_change_taken_as_resolved": "0.95 eV"}, "conduction offset": {"bar": "missed, with a mean error in a change of 0.70 eV, against a bar of 0.35 and 1.42 for predicting no change", "least_change_taken_as_resolved": "0.95 eV"}}}, "warnings": ["Nothing tests how far the two crystals would react in time, or whether this interface could be grown. Other faces, endings or oxygen contents can give very different values."], "caution": "Some of these results are doubtful; see the notes after them.", "substrate": {"formula": "ThSe2", "space_group": "Pnma", "lattice_lengths_A": [7.611, 4.432, 9.085], "face": "(101)", "cells_in_the_ending": 1, "outer_planes_before_relaxing": "Se, ThSe at 1.9 Å, Se at 2.8 Å", "on_the_relaxed_bare_face": "each element's outermost atom lies at a depth of 0.0 Å for Se and 1.6 Å for Th", "hse06_gap_eV": 1.05, "r2scan_rvv10_gap_without_spin_orbit_coupling_eV": 0.93, "spin_orbit_coupling_included": true, "bare_ionisation_energy_eV": 6.41, "bare_electron_affinity_eV": 5.36}, "film": {"formula": "SnSe", "space_group": "Pnma", "lattice_lengths_A": [11.486, 4.112, 4.608], "face": "(100)", "cells_in_the_ending": 1, "outer_planes_before_relaxing": "Sn, Se at 0.3 Å, Se at 2.7 Å", "on_the_relaxed_bare_face": "each element's outermost atom lies at a depth of 0.0 Å for Sn and 0.4 Å for Se", "note": "The lattice lengths are the unstrained crystal's, and the bare levels the strained film's.", "hse06_gap_eV": 0.98, "r2scan_rvv10_gap_without_spin_orbit_coupling_eV": 0.84, "spin_orbit_coupling_included": true, "bare_ionisation_energy_eV": 4.61, "bare_electron_affinity_eV": 3.63}, "fit": "3 cells of SnSe(100) on 1 of ThSe₂(101), with [001] along [010], in 52.5 Å² and 96 atoms; the film is strained by −3.8% and −3.9% in the plane and +2.1% along its normal", "values": {"valence_offset_eV": 0.74, "conduction_offset_eV": 0.67, "work_of_separation_J_per_m2": 0.35, "shortest_distance_across_A": 2.73, "interface_dipole_eV": -1.06, "alignment": "staggered (type II), with the lower conduction edge in ThSe₂ and the higher valence edge in SnSe"}, "standard_errors": {}, "definitions": {"valence_offset_eV": "The film's valence edge less the substrate's.", "conduction_offset_eV": "The film's conduction edge less the substrate's.", "work_of_separation_J_per_m2": "The energy to part the interface into two relaxed slabs, with the film still strained.", "shortest_distance_across_A": "The shortest distance between an atom of the substrate and one of the film.", "interface_dipole_eV": "How far joining raises the film's levels against the substrate's, from where a common vacuum level puts them."}, "search": ["the learned potential PET-MAD, with D3's dispersion, relaxed 32 placings, and has a work of separation of 0.39 J/m² for this one", "ThSe₂ ends, before relaxing and in one cell of its face, in Se, ThSe at 1.9 Å, Se at 2.8 Å", "SnSe ends, before relaxing and in one cell of its face, in Sn, Se at 0.3 Å, Se at 2.7 Å"], "other_endings": [], "bonding": "shortest distance across 2.73 Å (Sn–Se, the film's atom first); contacts within 1.17 times their covalent radii and 0.7 Å of both atoms' shortest: Sn–Se 1.9 per nm² at 2.73 Å, Se–Th 1.9 per nm² at 2.91 Å", "structure": {"cell_A": [[4.432, 0.0, 0.0], [0.0, 11.852, 0.0], [0.0, 0.0, 61.44]], "symbols": "Se Th Se Se Th Se Se Th Se Se Se Th Th Se Se Se Th Se Se Th Se Se Se Th Th Se Se Se Th Se Se Th Se Se Se Th Th Se Se Se Th Se Se Th Se Se Th Se Sn Se Se Sn Sn Se Se Sn Sn Se Se Sn Sn Se Se Sn Sn Se Se Sn Sn Se Se Sn Sn Se Se Sn Sn Se Se Sn Sn Se Se Sn Sn Se Se Sn Sn Se Se Sn Sn Se Se Sn", "substrate_atoms": 48, "positions_from_the_learned_potential_A": [[3.34, 11.62, 6.67], [1.12, 11.03, 8.34], [3.31, 8.66, 8.64], [3.33, 5.16, 9.31], [1.1, 7.09, 10.08], [3.33, 0.66, 10.04], [1.11, 9.93, 11.14], [3.32, 3.15, 11.54], [1.11, 4.93, 11.98], [3.32, 7.67, 12.5], [1.11, 1.45, 12.8], [3.32, 10.86, 12.81], [1.11, 6.66, 14.39], [3.32, 4.09, 14.42], [1.11, 9.74, 14.76], [3.32, 0.56, 15.32], [1.11, 2.42, 15.81], [3.32, 7.47, 16.14], [1.11, 5.12, 16.95], [3.32, 10.16, 17.29], [1.11, 0.17, 17.78], [3.32, 2.84, 18.34], [1.11, 8.49, 18.67], [3.32, 5.92, 18.7], [1.11, 1.77, 20.23], [3.32, 11.06, 20.25], [1.11, 4.85, 20.59], [3.32, 7.53, 21.15], [1.11, 9.39, 21.64], [3.32, 2.58, 21.97], [1.11, 0.23, 22.79], [3.32, 5.27, 23.12], [1.11, 7.13, 23.61], [3.32, 9.81, 24.17], [1.11, 3.6, 24.51], [3.32, 1.04, 24.54], [1.11, 8.74, 26.07], [3.32, 6.21, 26.1], [1.11, 0.04, 26.46], [3.33, 2.74, 26.97], [1.11, 4.54, 27.36], [3.32, 9.65, 27.81], [1.09, 7.12, 28.67], [3.34, 0.59, 28.9], [1.12, 2.49, 29.69], [1.12, 10.79, 30.4], [3.29, 8.38, 30.51], [1.09, 6.84, 31.72], [0.46, 1.57, 54.77], [2.98, 11.45, 54.44], [0.76, 1.58, 52.04], [2.64, 11.45, 51.72], [3.51, 1.57, 48.93], [0.93, 11.45, 48.57], [3.15, 1.58, 46.18], [1.29, 11.44, 45.81], [0.33, 1.57, 43.07], [2.91, 11.44, 42.71], [0.69, 1.57, 40.31], [2.55, 11.45, 39.95], [3.6, 1.36, 36.68], [1.08, 11.19, 36.42], [3.29, 1.59, 33.95], [1.27, 11.45, 33.5], [0.46, 5.52, 54.77], [2.98, 3.55, 54.44], [0.76, 5.53, 52.04], [2.64, 3.55, 51.72], [3.51, 5.52, 48.93], [0.93, 3.55, 48.57], [3.15, 5.53, 46.18], [1.29, 3.54, 45.81], [0.33, 5.52, 43.07], [2.91, 3.54, 42.71], [0.69, 5.52, 40.31], [2.55, 3.55, 39.95], [3.6, 5.38, 37.15], [1.04, 3.41, 36.64], [3.29, 5.7, 34.48], [1.39, 3.69, 33.88], [0.46, 9.47, 54.77], [2.98, 7.5, 54.44], [0.76, 9.48, 52.04], [2.64, 7.5, 51.72], [3.51, 9.47, 48.93], [0.93, 7.5, 48.57], [3.15, 9.48, 46.18], [1.29, 7.49, 45.81], [0.33, 9.47, 43.07], [2.91, 7.49, 42.71], [0.69, 9.47, 40.31], [2.55, 7.5, 39.95], [3.8, 9.44, 37.55], [1.07, 7.39, 37.22], [3.31, 9.49, 33.3], [1.32, 7.69, 34.26]], "relaxed_positions_A": [[3.34, 11.62, 6.67], [1.12, 11.03, 8.34], [3.31, 8.66, 8.64], [3.33, 5.16, 9.31], [1.1, 7.09, 10.08], [3.33, 0.66, 10.04], [1.11, 9.93, 11.14], [3.32, 3.15, 11.54], [1.11, 4.93, 11.98], [3.32, 7.67, 12.5], [1.11, 1.45, 12.8], [3.32, 10.86, 12.81], [1.11, 6.66, 14.39], [3.32, 4.09, 14.42], [1.11, 9.74, 14.76], [3.32, 0.56, 15.32], [1.11, 2.42, 15.81], [3.32, 7.47, 16.14], [1.11, 5.12, 16.95], [3.32, 10.16, 17.29], [1.11, 0.17, 17.78], [3.32, 2.84, 18.34], [1.11, 8.49, 18.67], [3.32, 5.92, 18.7], [1.11, 1.77, 20.23], [3.32, 11.06, 20.25], [1.11, 4.85, 20.59], [3.32, 7.53, 21.15], [1.11, 9.39, 21.64], [3.32, 2.58, 21.97], [1.11, 0.23, 22.79], [3.32, 5.27, 23.12], [1.11, 7.13, 23.61], [3.32, 9.81, 24.17], [1.11, 3.6, 24.51], [3.32, 1.04, 24.54], [1.1, 8.71, 26.11], [3.32, 6.18, 26.07], [1.11, 0.01, 26.44], [3.32, 2.71, 26.97], [1.11, 4.51, 27.37], [3.32, 9.59, 27.82], [1.09, 7.07, 28.65], [3.33, 0.53, 28.88], [1.11, 2.44, 29.62], [1.11, 10.76, 30.33], [3.28, 8.35, 30.56], [1.09, 6.83, 31.74], [0.51, 1.57, 54.88], [3.03, 11.44, 54.55], [0.81, 1.57, 52.15], [2.69, 11.44, 51.83], [3.56, 1.56, 49.04], [0.98, 11.45, 48.67], [3.2, 1.57, 46.28], [1.34, 11.44, 45.91], [0.38, 1.56, 43.18], [2.96, 11.43, 42.81], [0.74, 1.56, 40.42], [2.6, 11.44, 40.05], [3.63, 1.35, 36.75], [1.08, 11.16, 36.35], [3.27, 1.65, 34.05], [1.27, 11.51, 33.52], [0.51, 5.52, 54.88], [3.03, 3.54, 54.55], [0.81, 5.52, 52.15], [2.69, 3.54, 51.83], [3.56, 5.51, 49.04], [0.98, 3.55, 48.67], [3.2, 5.52, 46.28], [1.34, 3.53, 45.91], [0.38, 5.52, 43.18], [2.96, 3.53, 42.81], [0.74, 5.51, 40.42], [2.6, 3.54, 40.05], [3.63, 5.41, 37.24], [1.06, 3.42, 36.7], [3.29, 5.73, 34.57], [1.38, 3.74, 33.99], [0.51, 9.47, 54.88], [3.03, 7.49, 54.55], [0.81, 9.47, 52.15], [2.69, 7.49, 51.83], [3.56, 9.46, 49.04], [0.98, 7.5, 48.67], [3.2, 9.47, 46.28], [1.34, 7.48, 45.91], [0.38, 9.47, 43.18], [2.96, 7.48, 42.81], [0.74, 9.46, 40.42], [2.6, 7.49, 40.05], [3.88, 9.44, 37.66], [1.11, 7.41, 37.3], [3.29, 9.55, 33.22], [1.33, 7.74, 34.29]], "largest_force_eV_per_A": 0.024}, "notes_on_the_results": {"warnings": ["The joined cell has rearranged, moving an atom of Se in SnSe by 1.4 Å, and another search could end elsewhere."]}, "run_times": ["structure search with the learned potential PET-MAD and D3 (96 atoms): 195 s on 16 vCPUs (AMD EPYC).", "r²SCAN+rVV10 potentials and edges of a bulk crystal in our DFT code, 2 runs (8 to 12 atoms): 7 to 18 s each on 16 vCPUs (AMD EPYC).", "HSE06 band edges of a bulk crystal in our DFT code, 2 runs (8 to 12 atoms): 12 to 15 s each on 16 vCPUs (AMD EPYC).", "r²SCAN+rVV10 relaxation of a slab in our DFT code, 3 runs (48 to 96 atoms): 57 to 372 s each on 16 vCPUs (AMD EPYC).", "r²SCAN+rVV10 single point of a slab in our DFT code, 3 runs (48 to 96 atoms): 38 to 143 s each on 16 vCPUs (AMD EPYC)."]}